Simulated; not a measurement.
{"formula": "NaTlSiO4", "space_group": "Pnma", "property": "band gap", "method": {"name": "HSE06, without phonons or spin–orbit coupling, but for the values that name the coupling", "program": "dft", "known_error": "In our tests on 150 semiconductors to which it gave 1 to 4 eV, HSE06 missed the measured gap by 0.3 eV on average, and was up to about 1 eV too narrow in ionic ones."}, "notes": ["The change that spin–orbit coupling makes to the gap is from HSE06 made self-consistent with it.", "Coordinates of k are in the reciprocal axes of the conventional cell."], "structure": {"cell": {"a": 10.813, "b": 6.501, "c": 5.125}, "sites": [["Na", "4a", 0, 0, 0], ["Tl", "4c", 0.2177, 0.25, 0.4785], ["Si", "4c", 0.3996, 0.25, 0.9368], ["O", "4c", 0.0411, 0.25, 0.675], ["O", "4c", 0.3932, 0.25, 0.252], ["O", "8d", 0.1713, 0.5548, 0.293]], "relaxed_in": "r²SCAN", "starting_structure": "a guess, made by putting other elements into another crystal's structure, and relaxing or resizing it with learned potentials"}, "values": {"band_gap_eV": 2.9, "gap_type": "indirect", "valence_top_at": "zone-boundary point k = (0, 0.5, 0.5)", "conduction_bottom_at": "Γ", "least_direct_gap_eV": 2.96, "least_direct_gap_at": "Γ", "band_gap_with_spin_orbit_eV": 2.9, "least_direct_gap_with_spin_orbit_eV": 2.96}, "ground_state": {"method": "r²SCAN", "program": "dft", "energy_above_hull_meV_per_atom": 0, "band_gap_eV": 1.96, "band_gap_with_spin_orbit_eV": 1.96, "magnetic_order": "none"}, "run_times": {"this_property": ["HSE06 single point (28 atoms, 32 k-points): 47 s on 16 vCPUs (Intel Xeon).", "HSE06 single point with band energies (28 atoms, 18 k-points, bands at 1 k-point): 14 s on 16 vCPUs (AMD EPYC).", "HSE06+SOC single point with band energies (28 atoms, 18 k-points, bands at 1 k-point): 1.9 min on 32 vCPUs (Intel Xeon).", "Together these used 79 vCPU-minutes."]}}